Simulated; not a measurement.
{"property": "ideal shear strength", "host": "TiSi2", "host_structure": "C40", "load": "shear on (0 0 0 1) along [0 1 -1 0]", "series": ["Ideal strengths of C40 TiSi2", "The ideal strength of C40 crystals in shear on (0 0 0 1) along [0 1 -1 0]"], "definition": "The crystal's (0 0 0 1) planes, whose normal is z, are sheared evenly towards [0 1 -1 0], which is x, with its atoms and the other five stresses relaxed. The ideal strength is the first peak of the true stress against the engineering strain, along a path that keeps the cell's periodicity and the symmetry that the load leaves. It is an upper bound for a crystal with no defects, and real ones usually fail far below it.", "method": "r²SCAN, PBEsol and RPBE each relaxed the crystal and followed its own path, in VASP 6.6.1 (a patched build), in a cell of 9 atoms with 972 k-points and Methfessel–Paxton smearing of 0.2 eV. All values are from plane waves to 600 eV and the PAW datasets Ti_sv_GW and Si. Stresses were corrected for the basis's Pulay stress. An optimiser of ours relaxed whatever the load's symmetry leaves free, until what was left should change the stress by about 1% or 0.02 GPa, though a point, even the peak, can be some 6% high where the crystal is about to give way. The highest point was then nudged, within that symmetry, and relaxed again more tightly. A fall of under 2% or 0.12 GPa isn't counted as a peak. The peak is the highest calculated point, so its strain can be off by half a step, and its stress can be about 2% low. The runs had no spin, and at the highest stress a start from parallel moments found no lower state. r²SCAN's path was tested near its highest stress, and further back if it was unstable there. The test took the phonons by finite displacements (Phonopy), at Γ alone, and long waves in every direction from the elastic constants under that stress. It misses instabilities at other wavevectors, and any that has healed by that strain. Wavevectors are in the conventional cell's reciprocal vectors. There is no spin–orbit coupling, zero-point motion or temperature.", "known_errors": "On the cases calculated so far, the main method missed its check against published measurements, most of them taken from abstracts or at second hand: a crystal's lowest limit in shear differed from the stress at an indenter's first pop-in by 38% (1.9 GPa) at the median of 22 crystals, and was the higher in 12, and the order was right in 83% of the pairs whose measurements differ by over 30%. In a sample of cases, a finer k-mesh with less smearing moved most peaks by under 1%, but several metals' by up to 7%. Where a curve pauses, the mesh can also decide whether that pause counts as the first peak, and so change the value severalfold. Single points in a second code, our DFT code, on the same structures gave most peak stresses within 2%, and all over 1 GPa within 6%. A metal's first slope is less certain than its peak. ", "peak_stress_GPa": {"r2SCAN": 15.0, "PBEsol": 14.7, "RPBE": 13.1}, "agreement": "The methods span 1.9 GPa, or 13% of their mean size.", "strain_at_the_peak_percent": {"r2SCAN": 23.5, "PBEsol": 24.5, "RPBE": 24.0}, "how_the_path_ends": {"r2SCAN, PBEsol and RPBE": "The stress passes through a smooth peak."}, "earlier_instability": "In r²SCAN no tested phonon or long wave is clearly unstable at a strain of 23.5%, where the stress is 100% of its highest.", "peak_stress_over_modulus_under_this_load_r2SCAN": 0.148, "unstrained_crystal": {"space_group": "P6_222 (180)", "conventional_cell_to_which_the_indices_refer": {"r2SCAN": {"a_ang": 4.706, "c_ang": 6.559, "gamma": 120.0}, "PBEsol": {"a_ang": 4.687, "c_ang": 6.544, "gamma": 120.0}, "RPBE": {"a_ang": 4.756, "c_ang": 6.626, "gamma": 120.0}}, "modulus_under_this_load_from_the_elastic_constants_r2SCAN_GPa": 101, "the_same_from_a_parabola_through_the_path's_first_three_points_r2SCAN_GPa": 102, "structure_r2SCAN": {"cell_ang": [[0.0, -4.706, 0.0], [4.076, 2.353, 0.0], [0.0, 0.0, 6.559]], "atoms_ang": ["Ti 0.000 -2.353 3.280", "Ti 2.038 1.177 1.093", "Ti 2.038 -1.177 5.466", "Si 1.317 0.000 3.280", "Si 3.418 -1.213 1.093", "Si 3.418 1.213 5.466", "Si 2.759 -2.353 3.280", "Si 0.658 -1.140 1.093", "Si 0.658 -3.566 5.466"]}}, "path_r2SCAN": {"columns": ["strain_percent", "stress_GPa", "energy_meV_per_atom", "volume_change_percent", "strain_along_z_percent", "the_Si–Si_bond_that_stretches_most_ang"], "rows": ["0.0 | 0.0 | 0.0 | 0.0 | 0.0 | 2.552", "1.4 | 1.42 | 0.9 | 0.0 | 0.0 | 2.557", "3.5 | 3.5 | 5.4 | 0.0 | 0.0 | 2.565", "7.0 | 6.79 | 21.2 | 0.0 | 0.0 | 2.582", "10.5 | 9.59 | 46.5 | 0.0 | -0.1 | 2.605", "14.0 | 11.5 | 79.2 | -0.1 | -0.3 | 2.638", "17.5 | 12.7 | 116.5 | -0.1 | -0.7 | 2.682", "21.0 | 14.1 | 157.6 | -0.1 | -0.7 | 2.754", "23.5 | 15.0 | 189.0 | 0.1 | -0.7 | 2.821", "24.5 | 15.0 | 201.3 | 0.2 | -0.6 | 2.855", "25.4 | 14.6 | 211.7 | 0.4 | -0.7 | 2.89", "26.2 | 14.0 | 220.9 | 0.6 | -0.7 | 2.931", "28.0 | 13.9 | 240.5 | 0.8 | -0.7 | 2.983"]}, "tests_of_stability_r2SCAN": {"columns": ["strain_percent", "lowest_phonon", "stiffness_of_the_softest_long_wave_GPa"], "rows": ["23.5 | 1.25 THz at Γ | 9.4"]}, "path_PBEsol_strain_percent_and_stress_GPa": "0.0 0.0; 1.4 1.32; 3.5 3.27; 7.0 6.35; 10.5 8.98; 14.0 10.8; 17.5 12.1; 21.0 13.5; 24.5 14.7; 25.4 14.7; 26.2 14.2; 28.0 13.8", "path_RPBE_strain_percent_and_stress_GPa": "0.0 0.0; 1.4 1.25; 3.5 3.1; 7.0 6.04; 10.5 8.57; 14.0 10.4; 17.5 11.5; 21.0 12.6; 23.3 13.1; 24.0 13.1; 24.5 13.0; 25.4 12.7; 26.2 12.3; 28.0 12.3", "at_the_highest_stress_r2SCAN": {"space_group": "C2 (5)", "stresses_xx_yy_zz_yz_xz_xy_GPa_tension_positive": [0.0, 0.02, -0.01, 0.0, 15.0, 0.0], "bonds_in_the_cell_with_their_lengths_unstrained_and_here_ang": ["2 Si–Si: 2.55 to 2.82", "2 Ti–Si: 2.59 to 2.75", "2 Si–Si: 2.63 to 2.76", "1 Si–Si: 2.63 to 2.75", "2 Ti–Si: 2.59 to 2.69", "2 Ti–Si: 2.70 to 2.79", "1 Si–Si: 2.55 to 2.62", "12 more sets", "2 Ti–Si: 2.76 to 2.69", "1 Si–Si: 2.55 to 2.48", "2 Ti–Si: 2.59 to 2.49"], "new_neighbours_ang": ["2 Ti–Ti: 2.72", "2 Si–Si: 2.72", "2 Si–Si: 2.76"], "structure": {"cell_ang": [[0.0, -4.754, 0.0], [4.067, 2.377, 0.0], [1.541, 0.0, 6.516]], "atoms_ang": ["Ti 0.771 -2.476 3.258", "Ti 2.118 1.263 1.119", "Ti 3.490 -1.114 5.397", "Si 2.146 -0.152 3.315", "Si 3.479 -1.108 1.093", "Si 4.850 1.235 5.448", "Si 3.462 -2.529 3.201", "Si 0.758 -1.142 1.068", "Si 2.129 -3.485 5.423"]}}, "run_times": ["r²SCAN relaxation of the crystal, in VASP (9 atoms): 406 s on 32 vCPUs (Intel Xeon).", "r²SCAN relaxations along the path, in VASP, 3 runs (9 atoms): 1,267 to 1,478 s each on 32 vCPUs (AMD EPYC, Intel Xeon).", "r²SCAN single point at the peak, and a trial of moments, in VASP (9 atoms): 855 s on 32 vCPUs (AMD EPYC).", "r²SCAN phonons and stiffness of the unstrained crystal, in VASP (36 atoms): 4,955 s on 32 vCPUs (AMD EPYC).", "r²SCAN phonons and stiffness of the strained crystal, in VASP (9 atoms): 6,460 s on 32 vCPUs (AMD EPYC).", "PBEsol relaxation of the crystal, in VASP (9 atoms): 133 s on 32 vCPUs (AMD EPYC).", "PBEsol relaxations along the path, in VASP, 2 runs (9 atoms): 192 to 1,287 s each on 32 vCPUs (AMD EPYC, Intel Xeon).", "RPBE relaxation of the crystal, in VASP (9 atoms): 125 s on 32 vCPUs (AMD EPYC).", "RPBE relaxations along the path, in VASP, 2 runs (9 atoms): 664 to 1,213 s each on 32 vCPUs (Intel Xeon)."]}